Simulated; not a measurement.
{"material": "C2/m TaAs₂(20-1) on P6₃/mmc Sc₂O₂S(0001)", "family": "metals on semiconductors and insulators", "design": {"substrate": "Sc2O2S", "film": "TaAs2", "fit": 1}, "method": "One abrupt interface between two stoichiometric slabs in vacuum, at 0 K, with the film strained to the substrate. Indices are on the axes of each space group's standard setting. Each crystal was relaxed beforehand in r²SCAN+rVV10 in VASP. The learned potential PET-MAD ranked its faces and endings, and with D3 chose the arrangement, and but for magnetic metals and some other magnets set the film's thinning and inner displacements and each slab's far face, which DFT holds as they are. r²SCAN+rVV10 in our DFT code (PAW, 480 eV, dipole correction) relaxed up to 6 Å on each side of the interface, and the same atoms of each slab alone, for up to three pairs of endings. The values are those of the pair with the highest work of separation less the cost of its two cuts, which is the potential's less what the bare slabs gain in DFT. Band edges are those of the unstrained bulk crystals in HSE06, plus any spin–orbit shift from r²SCAN in VASP, lined up by the atoms' potentials in each slab's middle, and followed to the interface along any field there.", "check_against_measurements": {"summary": "The barriers were compared with published measurements on 249 pairs, whatever face was measured and with a pair's two barriers related by its measured gap, and were 0.45 eV off for electrons and 0.53 for holes (root mean square), with the largest misses on wide gaps. Their differences between two substrates under one metal beat predicting none, though for electrons only narrowly without the gaps of over 5 eV, but those between two metals on one substrate didn't: they were 0.44 eV off against 0.38, though 70% of those measured at 0.2 eV or more had the right sign. The works were compared with those of 62 pairs, mostly from liquid drops on ceramics or glass and then raised by 28% (the median by which the solid metals' calculated surface energies exceed their liquids' measured surface tensions), and were 0.76 J/m² too high on average, most of all on nitrides, SiC and diamond, and their differences were worse than predicting none (1.04 against 0.54 J/m²). The dipole is unchecked. Where two metals' barriers were calculated to differ by 0.65 eV or more, the measured difference was typically a third of that, so a ranking of metals is the calculation's, and may not hold in real contacts. The 25 electron barriers that were calculated at 0.6 eV or less, with 1.5 eV or more for holes, were 0.5 eV too low on average. About a fifth of the library was added after this comparison: most of its magnets, ordered alloys and semimetals, every crystal of over 24 atoms, and those with Pr, Nd or a noble gas. Eleven electron barriers with those metals, seven of them Cr's, were then 0.77 eV off, or 0.43 without Cr on BN, which was 2.2 eV too low. Three more were stopped unfinished.", "properties": {"electron barrier": {"bar": "missed, with an error in a change of substrate of 0.63 eV, against a bar of 0.40 and 1.31 for predicting no change", "least_change_taken_as_resolved": "0.65 eV"}, "hole barrier": {"bar": "missed, with an error in a change of substrate of 0.80 eV, against a bar of 0.40 and 1.71 for predicting no change", "least_change_taken_as_resolved": "0.8 eV"}}, "failed": {"a barrier's change between two metals on one substrate": "an error of 0.44 eV, against a bar of 0.40 and 0.38 for predicting no change", "work of separation": "an error in a change of 1.04 J/m², against a bar of 0.45 and 0.54 for predicting no change"}}, "known_limit": "Against measurements of liquid metals on crystals with a gap, this method's works of separation did worse than predicting no change. They are those of ideal, clean faces, and can be many times the measured ones, above all on diamond, SiC and nitrides.", "warnings": ["Nothing tests how far the two crystals would react in time, or whether this interface could be grown. Other faces, endings or oxygen contents can give very different values."], "caution": "Some of these results are doubtful; see the notes after them.", "substrate": {"formula": "Sc2O2S", "space_group": "P6_3/mmc", "lattice_lengths_A": [3.527, 3.527, 12.538], "face": "(0001)", "cells_in_the_ending": 1, "outer_planes_before_relaxing": "O, Sc at 0.5 Å, S at 2.3 Å", "on_the_relaxed_bare_face": "each element's outermost atom lies at a depth of 0.0 Å for O, 0.6 Å for Sc and 2.4 Å for S", "hse06_gap_eV": 3.24, "r2scan_rvv10_gap_without_spin_orbit_coupling_eV": 2.39, "spin_orbit_coupling_included": false, "bare_ionisation_energy_eV": 5.94, "bare_electron_affinity_eV": 2.7}, "film": {"formula": "TaAs2", "space_group": "C2/m", "lattice_lengths_A": [9.348, 3.406, 7.78], "face": "(20-1)", "cells_in_the_ending": 1, "outer_planes_before_relaxing": "As₂, Ta at 0.8 Å, Ta at 1.9 Å, As₂ at 2.6 Å", "on_the_relaxed_bare_face": "each element's outermost atom lies at a depth of 0.0 Å for As and 0.9 Å for Ta", "note": "The lattice lengths are the unstrained crystal's, and the bare levels the strained film's.", "bare_work_function_eV": 5.05}, "fit": "3 cells of TaAs₂(20-1) on 7 of Sc₂O₂S(0001), with [010] along [11-20], in 75.4 Å² and 159 atoms; the film is strained by +4.8% and +3.6% in the plane and −1.6% along its normal", "values": {"electron_barrier_eV": 1.01, "hole_barrier_eV": 2.23, "work_of_separation_J_per_m2": 0.56, "shortest_distance_across_A": 2.06, "interface_dipole_eV": 1.34}, "standard_errors": {}, "definitions": {"electron_barrier_eV": "The substrate's conduction edge less the Fermi level.", "hole_barrier_eV": "The Fermi level less the substrate's valence edge.", "work_of_separation_J_per_m2": "The energy to part the interface into two relaxed slabs, with the film still strained.", "shortest_distance_across_A": "The shortest distance between an atom of the substrate and one of the film.", "interface_dipole_eV": "How far joining raises the film's levels against the substrate's, from where a common vacuum level puts them."}, "search": ["the learned potential PET-MAD, with D3's dispersion, relaxed 32 placings, and has a work of separation of 0.85 J/m² for this one", "Sc₂O₂S ends, before relaxing and in one cell of its face, in O, Sc at 0.5 Å, S at 2.3 Å", "TaAs₂ ends, before relaxing and in one cell of its face, in As₂, Ta at 0.8 Å, Ta at 1.9 Å, As₂ at 2.6 Å"], "other_endings": [], "bonding": "shortest distance across 2.06 Å (Ta–O, the film's atom first); contacts within 1.17 times their covalent radii and 0.7 Å of both atoms' shortest: Ta–O 2.7 per nm² at 2.06–2.43 Å, As–O 1.3 per nm² at 2.09 Å, As–Sc 8.0 per nm² at 2.74–3.29 Å, Ta–Sc 1.3 per nm² at 3.79 Å", "structure": {"cell_A": [[3.527, 0.0, 0.0], [-1.764, 21.384, 0.0], [0.0, 0.0, 44.8]], "symbols": "O Sc S Sc O O Sc S Sc O O Sc S Sc O O Sc S Sc O O Sc S Sc O O Sc S Sc O O Sc S Sc O O Sc S Sc O O Sc S Sc O O Sc S Sc O O Sc S Sc O O Sc S Sc O O Sc S Sc O O Sc S Sc O O Sc S Sc O O Sc S Sc O O Sc S Sc O O Sc S Sc O O Sc S Sc O O Sc S Sc O O Sc S Sc O As As Ta Ta As As As As Ta Ta As As As As Ta Ta As As As As Ta Ta As As As As Ta Ta As As As As Ta Ta As As As As Ta Ta As As As As Ta Ta As As As As Ta Ta As As", "substrate_atoms": 105, "positions_from_the_learned_potential_A": [[-0.0, 2.04, 6.91], [1.76, 1.02, 7.49], [1.76, 21.38, 9.27], [1.76, 1.02, 11.06], [-0.0, 2.04, 11.57], [1.76, 1.02, 13.21], [-0.0, 2.04, 13.73], [0.0, 0.0, 15.52], [-0.0, 2.04, 17.31], [1.76, 1.02, 17.84], [0.0, 2.07, 19.48], [1.76, 1.02, 19.95], [-0.0, 0.05, 21.66], [1.77, 1.05, 23.49], [0.0, 2.05, 23.93], [1.76, 5.09, 6.91], [-0.0, 4.07, 7.49], [1.76, 3.05, 9.27], [-0.0, 4.07, 11.06], [1.76, 5.09, 11.57], [-0.0, 4.07, 13.21], [1.76, 5.09, 13.73], [1.76, 3.05, 15.52], [1.76, 5.09, 17.31], [-0.0, 4.07, 17.84], [1.76, 5.11, 19.49], [0.0, 4.08, 19.98], [1.77, 3.18, 21.82], [0.01, 4.05, 23.65], [1.77, 5.31, 24.42], [-0.0, 8.15, 6.91], [1.76, 7.13, 7.49], [-0.0, 6.11, 9.27], [1.76, 7.13, 11.06], [-0.0, 8.15, 11.57], [1.76, 7.13, 13.21], [-0.0, 8.15, 13.73], [-0.0, 6.11, 15.52], [-0.0, 8.15, 17.31], [1.76, 7.13, 17.84], [0.0, 8.14, 19.47], [1.76, 7.13, 19.94], [0.0, 6.11, 21.84], [1.76, 7.11, 23.47], [0.0, 8.15, 24.13], [1.76, 11.2, 6.91], [-0.0, 10.18, 7.49], [1.76, 9.16, 9.27], [-0.0, 10.18, 11.06], [1.76, 11.2, 11.57], [-0.0, 10.18, 13.21], [1.76, 11.2, 13.73], [1.76, 9.16, 15.52], [1.76, 11.2, 17.31], [-0.0, 10.18, 17.84], [1.76, 11.21, 19.48], [-0.0, 10.18, 19.94], [1.76, 9.12, 21.73], [0.0, 10.13, 23.44], [1.77, 10.89, 24.17], [-0.0, 14.26, 6.91], [1.76, 13.24, 7.49], [-0.0, 12.22, 9.27], [1.76, 13.24, 11.06], [-0.0, 14.26, 11.57], [1.76, 13.24, 13.21], [-0.0, 14.26, 13.73], [-0.0, 12.22, 15.52], [-0.0, 14.26, 17.31], [1.76, 13.24, 17.84], [-0.0, 14.25, 19.54], [1.76, 13.23, 20.01], [-0.0, 12.16, 21.8], [1.77, 13.02, 23.71], [0.01, 13.03, 24.7], [1.76, 17.31, 6.91], [-0.0, 16.29, 7.49], [1.76, 15.27, 9.27], [-0.0, 16.29, 11.06], [1.76, 17.31, 11.57], [-0.0, 16.29, 13.21], [1.76, 17.31, 13.73], [1.76, 15.27, 15.52], [1.76, 17.31, 17.31], [-0.0, 16.29, 17.84], [1.76, 17.25, 19.49], [-0.0, 16.29, 19.99], [1.76, 15.17, 22.09], [-0.01, 16.59, 23.66], [1.76, 17.54, 23.98], [-0.0, 20.37, 6.91], [1.76, 19.35, 7.49], [-0.0, 18.33, 9.27], [1.76, 19.35, 11.06], [-0.0, 20.36, 11.57], [1.76, 19.35, 13.21], [-0.0, 20.37, 13.73], [-0.0, 18.33, 15.52], [-0.0, 20.37, 17.31], [1.76, 19.35, 17.84], [-0.0, 20.37, 19.45], [1.76, 19.35, 19.94], [-0.0, 18.32, 21.67], [1.76, 19.47, 23.37], [-0.0, 20.36, 23.89], [1.76, 15.23, 37.89], [1.76, 19.02, 37.62], [-0.0, 17.09, 37.01], [1.77, 21.33, 36.06], [0.01, 19.32, 35.5], [1.77, 16.2, 35.17], [0.01, 0.22, 33.33], [0.01, 18.5, 33.1], [1.77, 16.5, 32.52], [0.01, 20.7, 31.47], [1.78, 18.69, 30.88], [0.01, 15.58, 30.62], [0.01, 20.99, 28.9], [1.77, 17.89, 28.48], [0.01, 15.89, 27.86], [1.77, 20.2, 27.09], [0.01, 18.32, 26.4], [1.78, 15.07, 26.01], [0.0, 8.1, 37.89], [-0.0, 11.9, 37.62], [1.76, 9.96, 37.01], [0.0, 14.2, 36.06], [1.77, 12.19, 35.5], [0.0, 9.08, 35.17], [0.01, 14.47, 33.33], [1.77, 11.38, 33.1], [0.01, 9.37, 32.52], [1.77, 13.57, 31.47], [0.01, 11.56, 30.88], [1.77, 8.44, 30.62], [1.78, 13.9, 28.72], [0.0, 10.79, 28.5], [1.77, 8.71, 27.88], [0.01, 13.02, 26.79], [1.77, 10.99, 26.42], [0.01, 7.64, 26.22], [1.76, 0.97, 37.89], [1.76, 4.77, 37.62], [-0.0, 2.83, 37.01], [1.77, 7.08, 36.06], [0.01, 5.06, 35.5], [1.77, 1.95, 35.17], [1.77, 7.34, 33.33], [0.01, 4.25, 33.1], [1.77, 2.25, 32.52], [0.01, 6.44, 31.47], [1.78, 4.44, 30.88], [0.01, 1.37, 30.7], [0.01, 6.62, 28.66], [1.77, 3.63, 28.55], [0.01, 1.63, 28.06], [1.77, 5.63, 26.74], [0.01, 3.67, 26.37], [1.77, 0.7, 26.23]], "relaxed_positions_A": [[-0.0, 2.04, 6.91], [1.76, 1.02, 7.49], [1.76, 21.38, 9.27], [1.76, 1.02, 11.06], [-0.0, 2.04, 11.57], [1.76, 1.02, 13.21], [0.0, 2.04, 13.73], [0.0, 0.0, 15.52], [0.0, 2.04, 17.31], [1.76, 1.02, 17.84], [-0.0, 2.07, 19.45], [1.76, 1.02, 19.96], [-0.0, 0.05, 21.64], [1.76, 1.05, 23.51], [0.0, 2.06, 23.9], [1.76, 5.09, 6.91], [-0.0, 4.07, 7.49], [1.76, 3.05, 9.27], [-0.0, 4.07, 11.06], [1.76, 5.09, 11.57], [0.0, 4.07, 13.21], [1.76, 5.09, 13.73], [1.76, 3.05, 15.52], [1.76, 5.09, 17.31], [0.0, 4.07, 17.84], [1.76, 5.12, 19.47], [0.0, 4.07, 20.0], [1.76, 3.17, 21.78], [0.0, 4.04, 23.68], [1.77, 5.29, 24.38], [-0.0, 8.15, 6.91], [1.76, 7.13, 7.49], [-0.0, 6.11, 9.27], [1.76, 7.13, 11.06], [-0.0, 8.15, 11.57], [1.76, 7.13, 13.21], [0.0, 8.15, 13.73], [0.0, 6.11, 15.52], [0.0, 8.15, 17.31], [1.76, 7.13, 17.84], [0.0, 8.14, 19.46], [1.76, 7.13, 19.96], [0.0, 6.12, 21.84], [1.77, 7.09, 23.51], [0.0, 8.15, 24.21], [1.76, 11.2, 6.91], [-0.0, 10.18, 7.49], [1.76, 9.16, 9.27], [-0.0, 10.18, 11.06], [1.76, 11.2, 11.57], [0.0, 10.18, 13.21], [1.76, 11.2, 13.73], [1.76, 9.16, 15.52], [1.76, 11.2, 17.31], [0.0, 10.18, 17.84], [1.76, 11.2, 19.47], [0.0, 10.18, 19.96], [1.76, 9.12, 21.74], [0.0, 10.16, 23.47], [1.77, 10.92, 24.12], [-0.0, 14.26, 6.91], [1.76, 13.24, 7.49], [-0.0, 12.22, 9.27], [1.76, 13.24, 11.06], [-0.0, 14.26, 11.57], [1.76, 13.24, 13.21], [0.0, 14.26, 13.73], [0.0, 12.22, 15.52], [0.0, 14.26, 17.31], [1.76, 13.24, 17.84], [0.0, 14.25, 19.52], [1.76, 13.24, 20.03], [0.0, 12.17, 21.8], [1.77, 13.03, 23.75], [0.0, 13.0, 24.75], [1.76, 17.31, 6.91], [-0.0, 16.29, 7.49], [1.76, 15.27, 9.27], [-0.0, 16.29, 11.06], [1.76, 17.31, 11.57], [0.0, 16.29, 13.21], [1.76, 17.31, 13.73], [1.76, 15.27, 15.52], [1.76, 17.31, 17.31], [0.0, 16.29, 17.84], [1.76, 17.24, 19.47], [-0.0, 16.29, 20.02], [1.76, 15.17, 22.06], [-0.0, 16.62, 23.73], [1.76, 17.54, 23.93], [-0.0, 20.37, 6.91], [1.76, 19.35, 7.49], [-0.0, 18.33, 9.27], [1.76, 19.35, 11.06], [-0.0, 20.36, 11.57], [1.76, 19.35, 13.21], [0.0, 20.37, 13.73], [0.0, 18.33, 15.52], [0.0, 20.37, 17.31], [1.76, 19.35, 17.84], [-0.0, 20.37, 19.42], [1.76, 19.35, 19.95], [-0.0, 18.33, 21.66], [1.76, 19.48, 23.38], [-0.0, 20.39, 23.86], [1.76, 15.2, 37.94], [1.76, 19.0, 37.67], [-0.01, 17.07, 37.06], [1.76, 21.31, 36.11], [0.0, 19.29, 35.55], [1.76, 16.18, 35.23], [0.0, 0.19, 33.39], [0.0, 18.48, 33.16], [1.77, 16.48, 32.57], [0.0, 20.67, 31.52], [1.77, 18.67, 30.94], [0.0, 15.54, 30.69], [0.0, 21.0, 28.92], [1.77, 17.89, 28.55], [0.0, 15.87, 27.93], [1.77, 20.15, 27.11], [0.0, 18.3, 26.35], [1.77, 15.08, 26.04], [-0.0, 8.07, 37.94], [-0.01, 11.87, 37.67], [1.76, 9.94, 37.06], [-0.0, 14.18, 36.11], [1.77, 12.16, 35.55], [-0.0, 9.05, 35.23], [0.0, 14.45, 33.39], [1.77, 11.35, 33.16], [0.0, 9.35, 32.57], [1.77, 13.55, 31.52], [0.01, 11.54, 30.94], [1.77, 8.4, 30.68], [1.77, 13.93, 28.76], [0.0, 10.75, 28.55], [1.77, 8.67, 27.95], [0.0, 13.0, 26.8], [1.77, 10.97, 26.51], [0.0, 7.64, 26.24], [1.76, 0.95, 37.94], [1.76, 4.74, 37.67], [-0.01, 2.81, 37.06], [1.76, 7.05, 36.11], [0.0, 5.04, 35.55], [1.76, 1.92, 35.23], [1.77, 7.32, 33.39], [0.0, 4.23, 33.16], [1.77, 2.22, 32.57], [0.0, 6.42, 31.52], [1.77, 4.41, 30.94], [0.0, 1.3, 30.75], [0.0, 6.63, 28.71], [1.77, 3.62, 28.57], [0.0, 1.59, 28.1], [1.77, 5.66, 26.79], [0.0, 3.69, 26.4], [1.77, 0.69, 26.26]], "largest_force_eV_per_A": 0.025}, "notes_on_the_results": {"warnings": ["TaAs₂ has few states at its Fermi level, which its faces, strain or doping can therefore move, and it's calculated without spin–orbit coupling.", "The joined cell has rearranged, moving an atom of O in Sc₂O₂S by 1.4 Å, and another search could end elsewhere."]}, "run_times": ["structure search with the learned potential PET-MAD and D3 (159 atoms): 227 s on 16 vCPUs (Intel Xeon).", "r²SCAN+rVV10 potentials and edges of a bulk crystal in our DFT code (10 atoms): 7 s on 16 vCPUs (Intel Xeon).", "HSE06 band edges of a bulk crystal in our DFT code (10 atoms): 10 s on 16 vCPUs (AMD EPYC).", "r²SCAN+rVV10 relaxation of a slab in our DFT code, 3 runs (54 to 159 atoms): 116 to 1,217 s each on 16 vCPUs (AMD EPYC, Intel Xeon).", "r²SCAN+rVV10 single point of a slab in our DFT code (159 atoms): 308 s on 60 vCPUs (Intel Xeon).", "r²SCAN+rVV10 single point of a slab in our DFT code, 2 runs (54 to 105 atoms): 90 to 227 s each on 16 vCPUs (AMD EPYC, Intel Xeon)."]}